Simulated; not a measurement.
{"formula": "Fr2CuAsS4", "space_group": "P-1", "property": "orbital make-up of the electronic states", "method": {"name": "r²SCAN+rVV10, with Löwdin's projections of the states", "program": "our DFT code", "known_error": "In our tests on 61 crystals, our DFT code and VASP agreed within 0.05 eV on a centre and 1 point on a share nine times in ten, but another choice of orbitals often changes a share by 10 to 60% of itself, and typically moves a centre by 0.1 eV, or by 0.3 for an early metal's d and 0.7 for a metal's p."}, "notes": ["Our DFT code projects the states on free atoms' orbitals, made orthogonal by Löwdin's method, and our own script averages over energy, so counts and shares are approximate.", "A shell's centre is the mean energy of the middle 80% of its filled states, over all its element's atoms, and its marks are the means around their 10% and 90% points. Its count includes its share of the bonds, so a formally empty shell has one too.", "Energies are from the valence-band top, and states are counted down to −12 eV, or −17 for As 4s, As 4p and S 3p. A shell may have gaps between its marks, so its centre is a mean and needn't be a level. Weight in a distant band can pull a mark far out, and the centre too.", "The shares of the highest filled and the lowest empty state are means over any states that are degenerate with them. Those within 0.3 eV can differ, since a flatter band nearby can outweigh that state.", "The rest of the states lies in shells that aren't named, such as most elements' outer s, or in no orbital, as between the atoms. Most metals' empty p shells aren't projected on, so their neighbours' counts and shares take in part of that weight.", "The values leave out spin–orbit coupling.", "The remaining notes are on the crystal's structure and ground state.", "Nearly all the compounds of Fr from which the hull is built are copies of like elements' compounds, so a missing competing phase is likelier than usual.", "r²SCAN+rVV10 puts Cu's and Ag's filled d levels too high, so such a compound's gap is typically 0.6 to 1.1 eV too narrow, and can close."], "structure": {"cell": {"a": 6.578, "b": 7.305, "c": 10.509, "alpha": 74.42, "beta": 77.82, "gamma": 73.38}, "sites": [["Fr", "2i", 0.2063, 0.2508, 0.091], ["Fr", "2i", 0.278, -0.0022, 0.6966], ["Cu", "2i", 0.1272, 0.5732, 0.5701], ["As", "2i", 0.3562, 0.6246, 0.2774], ["S", "2i", 0.2307, 0.8346, 0.4058], ["S", "2i", 0.2329, 0.3661, 0.3939], ["S", "2i", 0.2456, 0.7459, 0.0851], ["S", "2i", 0.291, 0.4607, 0.7511]], "relaxed_in": "r²SCAN+rVV10", "starting_structure": "a guess, made by putting other elements into another crystal's structure, with its cell estimated from like compounds, by learned potentials and a fit to DFT's volumes"}, "values": {"filled_shells": {"Cu 3d": {"electrons_per_atom": 9.7, "centre_eV": -1.44, "lower_mark_eV": -3.0, "upper_mark_eV": -0.2}, "As 4s": {"electrons_per_atom": 1.4, "centre_eV": -13.26, "lower_mark_eV": -15.8, "upper_mark_eV": -8.2}, "As 4p": {"electrons_per_atom": 2.7, "centre_eV": null, "lower_mark_eV": null, "upper_mark_eV": -4.1}, "S 3p": {"electrons_per_atom": 4.8, "centre_eV": -2.75, "lower_mark_eV": -6.0, "upper_mark_eV": -0.7}}, "shares_within_0.3_eV_of_the_valence_band_top_percent": {"Cu 3d": 49, "S 3p": 46, "As 4p": 1, "the rest": 4}, "shares_within_0.3_eV_of_the_conduction_band_bottom_percent": {"S 3p": 57, "As 4s": 22, "Cu 3d": 4, "As 4p": 1, "the rest": 16}, "shares_of_the_highest_filled_state_percent": {"S 3p": 49, "Cu 3d": 47, "the rest": 3}, "shares_of_the_lowest_empty_state_percent": {"S 3p": 51, "As 4s": 19, "Cu 3d": 3, "the rest": 26}}, "ground_state": {"method": "r²SCAN+rVV10", "program": "our DFT code", "energy_above_hull_meV_per_atom": 16, "magnetic_order": "none"}, "notes_on_the_results": {"notes": ["Part of As 4p lies far down, among the s bands, which pull its lower mark down to −13.1 eV, and can pull its centre too, which comes out at −7.27 eV, so neither is given as a value."]}, "run_times": {"this_property": ["Our DFT code, r²SCAN+rVV10 single point with density of states (16 atoms, 48 k-points, 432-point k-mesh for the density of states): 48 s on 16 vCPUs (AMD EPYC)."]}}